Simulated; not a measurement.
{"formula": "Ba2BiAs2", "space_group": "Immm", "property": "Bader charges", "method": {"name": "r²SCAN+rVV10, with Bader's analysis of the density", "program": "our DFT code", "known_error": "In our tests on over 100 crystals, our DFT code's and VASP's mean charges of an element differed by 0.01 e in the median, and by about 0.3 e at most, in perchlorates, where our DFT code's match a calculation with all the electrons."}, "notes": ["A Bader charge is not an oxidation state: in a salt it's usually smaller, and in an alloy it also counts how the atoms share the space.", "Our own script averages the atoms' charges, and gives any maximum of the density on a bond between two like atoms of a non-metal or metalloid to those atoms.", "Electrons between the atoms, as in an electride, count as an atom's unless the density has a maximum there.", "The values leave out spin–orbit coupling."], "structure": {"cell": {"a": 4.712, "b": 6.89, "c": 9.685}, "sites": [["Ba", "4i", 0, 0, 0.286], ["Bi", "2b", 0, 0.5, 0.5], ["As", "4g", 0, 0.3082, 0]], "relaxed_in": "r²SCAN+rVV10", "starting_structure": "a guess, made by putting other elements into another crystal's structure, and relaxing or resizing it with learned potentials"}, "values": {"mean_charges_e": {"Ba": 1.26, "Bi": -0.4, "As": -1.06}, "mean_basin_volumes_Å3": {"Ba": 28.1, "Bi": 37.8, "As": 31.6}}, "ground_state": {"method": "r²SCAN+rVV10", "program": "our DFT code", "energy_above_hull_meV_per_atom": 27, "magnetic_order": "none"}, "run_times": {"this_property": ["Our DFT code, r²SCAN+rVV10 single point with Bader charges (5 atoms, 576 k-points): 23 s on 4 vCPUs (AMD EPYC)."]}}